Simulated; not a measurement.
{"formula": "Y6CoS4", "space_group": "Cmcm", "property": "plasma frequency and Fermi velocity", "method": {"name": "r²SCAN", "program": "The DFT code and BoltzTraP2 26.3.1", "known_error": "In our tests on 28 metals, its plasma frequencies missed the measured ones by 13% in the median and were mostly too high, most of all in the magnets Fe and FeSn, at 1.7 and 2.6 times the measured."}, "notes": ["BoltzTraP2 interpolated the bands from 1460 irreducible k-points. The sums over the Fermi surface are at 300 K, without spin–orbit coupling. The plasma frequency is Drude's, unscreened. All electrons are taken to have one mean free path λ, which isn't calculated. Correlations that make electrons heavier are left out.", "These are the figures of the magnetic order that is given, and can change much with that order.", "The remaining notes are on the crystal's structure and ground state.", "r²SCAN can give a metal moments that are too large, or that the real one lacks, and can choose the wrong order."], "caution": "The crystal's structure or ground state is in some doubt; see the notes after the results.", "values": {"plasma_frequency_eV": 2.33, "rms_fermi_velocity_1e5_m_per_s": 3.41, "resistivity_times_mean_free_path_1e-16_ohm_m2": 33.5, "lowest_plasma_frequency_eV": 2.01, "highest_plasma_frequency_eV": 2.57, "resistivity_times_mean_free_path_along_best_axis_1e-16_ohm_m2": 27.8, "resistivity_times_mean_free_path_along_worst_axis_1e-16_ohm_m2": 41.2, "spin_polarisation_of_current_percent": 15}, "structure": {"cell": {"a": 3.84, "b": 12.886, "c": 20.125}, "sites": [["Y", "4a", 0, 0, 0], ["Y", "4c", 0, 0.1719, 0.25], ["Y", "8f", 0, 0.2723, 0.5898], ["Y", "8f", 0, 0.4433, 0.1668], ["Co", "4c", 0, 0.8333, 0.25], ["S", "8f", 0, 0.0859, 0.1232], ["S", "8f", 0, 0.3598, 0.0384]], "relaxed_in": "r²SCAN", "starting_structure": "a guess, made by putting other elements into another crystal's structure, and relaxing or resizing it with learned potentials"}, "ground_state": {"method": "r²SCAN", "program": "dft", "energy_above_hull_meV_per_atom": 0, "magnetic_order": "ferromagnetic", "kind_of_order_is_decided_in_this_method": false}, "notes_on_the_results": {"notes": ["The plasma frequency is 2.57 eV along a, 2.38 along b and 2.01 along c, with a root mean square of 2.33.", "The resistivity times λ is 27.8 × 10⁻¹⁶ Ω m² along a, 34.0 along b and 41.2 along c, with a harmonic mean of 33.5.", "The mean plasma frequency is 1.77 eV for the majority spin and 1.52 eV for the minority spin, which add in squares. In these sums the two spins have 0.22 and 0.19 states per eV and atom, with root-mean-square velocities of 3.52 and 3.27 × 10⁵ m/s. With one relaxation time, the current's spin polarisation is 15%, in favour of the majority spin.", "The remaining notes are on the crystal's structure and ground state.", "The magnetic order is undecided, since the lowest states are too close to rank with confidence."]}, "run_times": {"this_property": ["r²SCAN single point with band energies, 12 runs (22 atoms, 216 k-points, spin-polarised): from 70 s (bands at 44 k-points) to 2.9 min (bands at 320 k-points) on 16 vCPUs, summing to 21 min.", "BoltzTraP2, band interpolation and Boltzmann transport, 5 runs (22 atoms, 20 bands): from 4 s (44 irreducible k-points) to 22 s (1,460 irreducible k-points) on 4 vCPUs (Intel Xeon), summing to 48 s.", "Together these used 5.7 vCPU-hours."]}}